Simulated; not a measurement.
{"material": "Cmcm SrSn(001) on Fm-3m Na₂Se(110)", "family": "metals on semiconductors and insulators", "design": {"substrate": "Na2Se", "film": "SrSn", "fit": 1}, "method": "One abrupt interface between two stoichiometric slabs in vacuum, at 0 K, with the film strained to the substrate. Indices are on the axes of each space group's standard setting. Each crystal was relaxed beforehand in r²SCAN+rVV10 in VASP. The learned potential PET-MAD ranked its faces and endings, and with D3 chose the arrangement, and but for magnetic metals and some other magnets set the film's thinning and inner displacements and each slab's far face, which DFT holds as they are. r²SCAN+rVV10 in our DFT code (PAW, 480 eV, dipole correction) relaxed up to 6 Å on each side of the interface, and the same atoms of each slab alone, for up to three pairs of endings. The values are those of the pair with the highest work of separation less the cost of its two cuts, which is the potential's less what the bare slabs gain in DFT. Band edges are those of the unstrained bulk crystals in HSE06, plus any spin–orbit shift from r²SCAN in VASP, lined up by the atoms' potentials in each slab's middle, and followed to the interface along any field there.", "check_against_measurements": {"summary": "The barriers were compared with published measurements on 249 pairs, whatever face was measured and with a pair's two barriers related by its measured gap, and were 0.45 eV off for electrons and 0.53 for holes (root mean square), with the largest misses on wide gaps. Their differences between two substrates under one metal beat predicting none, though for electrons only narrowly without the gaps of over 5 eV, but those between two metals on one substrate didn't: they were 0.44 eV off against 0.38, though 70% of those measured at 0.2 eV or more had the right sign. The works were compared with those of 62 pairs, mostly from liquid drops on ceramics or glass and then raised by 28% (the median by which the solid metals' calculated surface energies exceed their liquids' measured surface tensions), and were 0.76 J/m² too high on average, most of all on nitrides, SiC and diamond, and their differences were worse than predicting none (1.04 against 0.54 J/m²). The dipole is unchecked. Where two metals' barriers were calculated to differ by 0.65 eV or more, the measured difference was typically a third of that, so a ranking of metals is the calculation's, and may not hold in real contacts. The 25 electron barriers that were calculated at 0.6 eV or less, with 1.5 eV or more for holes, were 0.5 eV too low on average. About a fifth of the library was added after this comparison: most of its magnets, ordered alloys and semimetals, every crystal of over 24 atoms, and those with Pr, Nd or a noble gas. Eleven electron barriers with those metals, seven of them Cr's, were then 0.77 eV off, or 0.43 without Cr on BN, which was 2.2 eV too low. Three more were stopped unfinished.", "properties": {"electron barrier": {"bar": "missed, with an error in a change of substrate of 0.63 eV, against a bar of 0.40 and 1.31 for predicting no change", "least_change_taken_as_resolved": "0.65 eV"}, "hole barrier": {"bar": "missed, with an error in a change of substrate of 0.80 eV, against a bar of 0.40 and 1.71 for predicting no change", "least_change_taken_as_resolved": "0.8 eV"}}, "failed": {"a barrier's change between two metals on one substrate": "an error of 0.44 eV, against a bar of 0.40 and 0.38 for predicting no change", "work of separation": "an error in a change of 1.04 J/m², against a bar of 0.45 and 0.54 for predicting no change"}}, "known_limit": "Against measurements of liquid metals on crystals with a gap, this method's works of separation did worse than predicting no change. They are those of ideal, clean faces, and can be many times the measured ones, above all on diamond, SiC and nitrides. Our DFT code often warns that a k-mesh, which is shifted off Γ, lacks the crystal's symmetry. For 107 bulk crystals with that warning, the HSE06 gaps were within 0.1 eV of VASP's. Its effect on the slabs is untested.", "warnings": ["Nothing tests how far the two crystals would react in time, or whether this interface could be grown. Other faces, endings or oxygen contents can give very different values."], "substrate": {"formula": "Na2Se", "space_group": "Fm-3m", "lattice_lengths_A": [6.736, 6.736, 6.736], "face": "(110)", "cells_in_the_ending": 1, "outer_planes_before_relaxing": "Na₂Se, Na₂Se at 2.4 Å", "on_the_relaxed_bare_face": "each element's outermost atom lies at a depth of 0.0 Å for Se and 0.0 Å for Na", "hse06_gap_eV": 2.95, "r2scan_rvv10_gap_without_spin_orbit_coupling_eV": 2.66, "spin_orbit_coupling_included": true, "bare_ionisation_energy_eV": 5.27, "bare_electron_affinity_eV": 2.33}, "film": {"formula": "SrSn", "space_group": "Cmcm", "lattice_lengths_A": [5.071, 12.067, 4.5], "face": "(001)", "cells_in_the_ending": 1, "outer_planes_before_relaxing": "SrSn, SrSn at 2.2 Å", "on_the_relaxed_bare_face": "each element's outermost atom lies at a depth of 0.0 Å for Sr and 0.0 Å for Sn", "note": "The lattice lengths are the unstrained crystal's, and the bare levels the strained film's.", "bare_work_function_eV": 3.51}, "fit": "3 cells of SrSn(001) on 3 of Na₂Se(110), with [1-10] along [001], in 96.2 Å² and 108 atoms; the film is strained by +4.9% and +0.0% in the plane and −1.5% along its normal", "values": {"electron_barrier_eV": 0.41, "hole_barrier_eV": 2.54, "work_of_separation_J_per_m2": 0.64, "shortest_distance_across_A": 2.9, "interface_dipole_eV": 0.77}, "standard_errors": {}, "definitions": {"electron_barrier_eV": "The substrate's conduction edge less the Fermi level.", "hole_barrier_eV": "The Fermi level less the substrate's valence edge.", "work_of_separation_J_per_m2": "The energy to part the interface into two relaxed slabs, with the film still strained.", "shortest_distance_across_A": "The shortest distance between an atom of the substrate and one of the film.", "interface_dipole_eV": "How far joining raises the film's levels against the substrate's, from where a common vacuum level puts them."}, "search": ["the learned potential PET-MAD, with D3's dispersion, relaxed 32 placings, and has a work of separation of 0.69 J/m² for this one", "Na₂Se ends, before relaxing and in one cell of its face, in Na₂Se, Na₂Se at 2.4 Å", "SrSn ends, before relaxing and in one cell of its face, in SrSn, SrSn at 2.2 Å"], "other_endings": [], "bonding": "shortest distance across 2.90 Å (Sn–Se, the film's atom first); contacts within 1.17 times their covalent radii and 0.7 Å of both atoms' shortest: Sn–Se 1.0 per nm² at 2.90 Å, Sr–Se 3.1 per nm² at 2.96–3.20 Å, Sn–Na 5.2 per nm² at 3.03–3.47 Å, Sr–Na 3.1 per nm² at 3.60–3.67 Å", "structure": {"cell_A": [[0.0, 6.736, 0.0], [-14.288, 0.0, 0.0], [0.0, 0.0, 44.8]], "symbols": "Na Na Se Na Na Se Na Na Se Na Na Se Na Na Se Na Na Se Na Na Se Na Na Se Na Na Se Na Na Se Na Na Se Na Na Se Na Na Se Na Na Se Na Na Se Na Na Se Na Na Se Na Na Se Na Na Se Na Na Se Na Na Se Na Na Se Na Na Se Na Na Se Sr Sn Sr Sn Sr Sn Sr Sn Sr Sn Sr Sn Sr Sn Sr Sn Sr Sn Sr Sn Sr Sn Sr Sn Sr Sn Sr Sn Sr Sn Sr Sn Sr Sn Sr Sn", "substrate_atoms": 72, "positions_from_the_learned_potential_A": [[-9.52, 4.9, 7.15], [-9.52, 1.82, 7.14], [-7.14, 3.36, 7.15], [-7.14, 1.7, 9.48], [-7.15, 5.04, 9.47], [-9.53, 0.0, 9.39], [-9.53, 5.05, 11.84], [-9.53, 1.68, 11.84], [-7.14, 3.37, 11.84], [-7.14, 1.68, 14.22], [-7.14, 5.05, 14.22], [-9.53, 0.0, 14.22], [-9.53, 5.05, 16.6], [-9.53, 1.68, 16.6], [-7.14, 3.37, 16.6], [-7.14, 1.68, 18.98], [-7.14, 5.05, 18.98], [-9.53, 0.0, 18.98], [-9.57, 4.93, 21.29], [-9.45, 1.59, 21.52], [-7.14, 3.32, 21.49], [-6.23, 2.22, 24.22], [-7.17, 5.46, 23.33], [-9.67, 6.44, 23.99], [-4.76, 4.9, 7.15], [-4.76, 1.82, 7.14], [-2.38, 3.36, 7.15], [-2.38, 1.7, 9.48], [-2.38, 5.04, 9.47], [-4.76, 0.0, 9.39], [-4.76, 5.05, 11.84], [-4.76, 1.68, 11.84], [-2.38, 3.37, 11.84], [-2.38, 1.68, 14.22], [-2.38, 5.05, 14.22], [-4.76, 0.0, 14.22], [-4.76, 5.05, 16.6], [-4.76, 1.68, 16.6], [-2.38, 3.37, 16.6], [-2.38, 1.68, 18.98], [-2.38, 5.05, 18.98], [-4.76, 0.0, 18.98], [-4.71, 4.96, 21.24], [-4.78, 1.65, 21.25], [-2.39, 3.4, 21.35], [-2.62, 1.69, 23.6], [-2.2, 4.95, 23.98], [-4.7, 6.57, 23.51], [-14.28, 4.9, 7.15], [-14.28, 1.82, 7.14], [-11.9, 3.36, 7.15], [-11.91, 1.7, 9.48], [-11.91, 5.04, 9.47], [-0.0, 0.0, 9.39], [0.0, 5.05, 11.84], [0.0, 1.68, 11.84], [-11.91, 3.37, 11.84], [-11.91, 1.68, 14.22], [-11.91, 5.05, 14.22], [0.0, 0.0, 14.22], [0.0, 5.05, 16.6], [0.0, 1.68, 16.6], [-11.91, 3.37, 16.6], [-11.91, 1.68, 18.98], [-11.91, 5.05, 18.98], [0.0, 0.0, 18.98], [-0.11, 5.15, 21.32], [-0.03, 1.81, 21.25], [-11.89, 3.37, 21.43], [-11.96, 1.72, 23.82], [-12.3, 5.19, 23.62], [-0.16, 0.31, 23.6], [-6.39, 2.39, 37.64], [-7.79, 5.76, 37.66], [-5.08, 6.13, 35.41], [-3.72, 2.87, 35.35], [-6.41, 2.49, 33.08], [-7.76, 5.67, 33.08], [-5.11, 6.21, 30.82], [-3.76, 2.96, 30.86], [-6.35, 2.59, 28.48], [-7.81, 5.77, 28.45], [-4.99, 6.28, 26.42], [-3.7, 3.04, 26.38], [-11.15, 0.14, 37.64], [-12.55, 3.52, 37.66], [-9.85, 3.88, 35.41], [-8.49, 0.63, 35.35], [-11.17, 0.24, 33.08], [-12.53, 3.42, 33.08], [-9.84, 3.92, 30.85], [-8.52, 0.71, 30.79], [-11.27, 0.2, 28.6], [-12.45, 3.33, 28.78], [-9.94, 4.23, 26.27], [-8.65, 0.99, 26.33], [-1.63, 4.63, 37.64], [-3.03, 1.27, 37.66], [-0.32, 1.64, 35.41], [-13.25, 5.12, 35.35], [-1.64, 4.73, 33.08], [-3.0, 1.18, 33.08], [-0.34, 1.65, 30.88], [-13.29, 5.16, 30.88], [-1.63, 4.71, 28.56], [-2.99, 1.27, 28.61], [-0.34, 1.54, 26.37], [-13.25, 4.82, 26.47]], "relaxed_positions_A": [[-9.52, 4.9, 7.15], [-9.52, 1.82, 7.14], [-7.14, 3.36, 7.15], [-7.14, 1.7, 9.48], [-7.15, 5.04, 9.47], [-9.53, 0.0, 9.39], [-9.53, 5.05, 11.84], [-9.53, 1.68, 11.84], [-7.14, 3.37, 11.84], [-7.14, 1.68, 14.22], [-7.14, 5.05, 14.22], [-9.53, 0.0, 14.22], [-9.53, 5.05, 16.6], [-9.53, 1.68, 16.6], [-7.14, 3.37, 16.6], [-7.14, 1.68, 18.98], [-7.14, 5.05, 18.98], [-9.53, 0.0, 18.98], [-9.56, 4.94, 21.32], [-9.45, 1.59, 21.55], [-7.14, 3.32, 21.45], [-6.26, 2.17, 24.3], [-7.16, 5.41, 23.37], [-9.64, 6.45, 23.97], [-4.76, 4.9, 7.15], [-4.76, 1.82, 7.14], [-2.38, 3.36, 7.15], [-2.38, 1.7, 9.48], [-2.38, 5.04, 9.47], [-4.76, 0.0, 9.39], [-4.76, 5.05, 11.84], [-4.76, 1.68, 11.84], [-2.38, 3.37, 11.84], [-2.38, 1.68, 14.22], [-2.38, 5.05, 14.22], [-4.76, 0.0, 14.22], [-4.76, 5.05, 16.6], [-4.76, 1.68, 16.6], [-2.38, 3.37, 16.6], [-2.38, 1.68, 18.98], [-2.38, 5.05, 18.98], [-4.76, 0.0, 18.98], [-4.7, 4.94, 21.28], [-4.78, 1.63, 21.3], [-2.39, 3.38, 21.33], [-2.61, 1.68, 23.63], [-2.16, 4.94, 24.08], [-4.7, 6.55, 23.54], [-14.28, 4.9, 7.15], [-14.28, 1.82, 7.14], [-11.9, 3.36, 7.15], [-11.91, 1.7, 9.48], [-11.91, 5.04, 9.47], [-0.0, 0.0, 9.39], [0.0, 5.05, 11.84], [0.0, 1.68, 11.84], [-11.91, 3.37, 11.84], [-11.91, 1.68, 14.22], [-11.91, 5.05, 14.22], [0.0, 0.0, 14.22], [0.0, 5.05, 16.6], [0.0, 1.68, 16.6], [-11.91, 3.37, 16.6], [-11.91, 1.68, 18.98], [-11.91, 5.05, 18.98], [0.0, 0.0, 18.98], [-0.12, 5.15, 21.36], [-0.02, 1.81, 21.28], [-11.89, 3.36, 21.4], [-11.95, 1.73, 23.88], [-12.27, 5.19, 23.62], [-0.14, 0.3, 23.61], [-6.39, 2.41, 37.71], [-7.79, 5.78, 37.72], [-5.09, 6.14, 35.47], [-3.72, 2.89, 35.41], [-6.41, 2.5, 33.14], [-7.77, 5.68, 33.14], [-5.1, 6.24, 30.87], [-3.74, 2.97, 30.9], [-6.33, 2.62, 28.53], [-7.8, 5.81, 28.46], [-4.94, 6.28, 26.47], [-3.67, 3.04, 26.38], [-11.16, 0.16, 37.71], [-12.56, 3.54, 37.72], [-9.85, 3.9, 35.47], [-8.49, 0.64, 35.41], [-11.17, 0.26, 33.14], [-12.53, 3.44, 33.14], [-9.85, 3.94, 30.89], [-8.52, 0.71, 30.82], [-11.3, 0.19, 28.68], [-12.48, 3.35, 28.77], [-9.98, 4.28, 26.29], [-8.76, 1.02, 26.4], [-1.63, 4.65, 37.71], [-3.03, 1.29, 37.72], [-0.32, 1.65, 35.47], [-13.25, 5.13, 35.41], [-1.64, 4.75, 33.14], [-3.0, 1.19, 33.14], [-0.34, 1.68, 30.95], [-13.28, 5.15, 30.91], [-1.63, 4.7, 28.63], [-2.97, 1.31, 28.65], [-0.32, 1.55, 26.4], [-13.29, 4.84, 26.45]], "largest_force_eV_per_A": 0.022}, "run_times": ["structure search with the learned potential PET-MAD and D3 (108 atoms): 137 s on 16 vCPUs (AMD EPYC).", "r²SCAN+rVV10 potentials and edges of a bulk crystal in our DFT code (3 atoms): 4 s on 16 vCPUs (AMD EPYC).", "HSE06 band edges of a bulk crystal in our DFT code (3 atoms): 5 s on 16 vCPUs (AMD EPYC).", "r²SCAN+rVV10 relaxation of a slab in our DFT code, 3 runs (36 to 108 atoms): 73 to 423 s each on 16 vCPUs (Intel Xeon).", "r²SCAN+rVV10 single point of a slab in our DFT code, 3 runs (36 to 108 atoms): 26 to 254 s each on 16 vCPUs (AMD EPYC, Intel Xeon)."]}